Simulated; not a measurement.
{"formula": "RbHg2F8", "space_group": "P-1", "property": "Bader charges", "method": {"name": "r²SCAN, with Bader's analysis of the density", "program": "our DFT code", "known_error": "In our tests on over 100 crystals, our DFT code's and VASP's mean charges of an element differed by 0.01 e in the median, and by about 0.3 e at most, in perchlorates, where our DFT code's match a calculation with all the electrons."}, "notes": ["A Bader charge is not an oxidation state: in a salt it's usually smaller, and in an alloy it also counts how the atoms share the space.", "Our own script averages the atoms' charges, and gives any maximum of the density on a bond between two like atoms of a non-metal or metalloid to those atoms.", "Electrons between the atoms, as in an electride, count as an atom's unless the density has a maximum there.", "The values leave out spin–orbit coupling.", "The remaining notes are on the crystal's structure and ground state.", "Without a U, r²SCAN can turn an insulating oxide or halide with moments into a metal.", "r²SCAN can give a metal moments that are too large, or that the real one lacks, and can choose the wrong order."], "caution": "The crystal's structure or ground state is in some doubt; see the notes after the results.", "structure": {"cell": {"a": 4.486, "b": 6.557, "c": 6.754, "alpha": 61.72, "beta": 86.75, "gamma": 85.52}, "sites": [["Rb", "1a", 0, 0, 0], ["Hg", "2i", 0.425, 0.3363, 0.3121], ["F", "2i", 0.0647, 0.2694, 0.508], ["F", "2i", 0.2215, 0.5997, 0.8959], ["F", "2i", 0.4028, 0.0417, 0.2959], ["F", "2i", 0.4435, 0.6528, 0.2804]], "relaxed_in": "r²SCAN", "starting_structure": "a guess, made by putting other elements into another crystal's structure, and relaxing or resizing it with learned potentials"}, "values": {"mean_charges_e": {"Rb": 0.94, "Hg": 1.75, "F": -0.55}, "mean_basin_volumes_Å3": {"Rb": 26.3, "Hg": 15.6, "F": 14.6}}, "ground_state": {"method": "r²SCAN", "program": "our DFT code", "energy_above_hull_meV_per_atom": 0, "magnetic_order": "antiferromagnetic", "kind_of_order_is_decided_in_this_method": false}, "notes_on_the_results": {"notes": ["The remaining notes are on the crystal's structure and ground state.", "The crystal's relaxation began in space group P1 with 11 atoms in the primitive cell, and ended within 0.03 Å of the higher symmetry of space group P-1.", "Learned potentials relaxed some other structures of this formula and put them higher, and DFT didn't calculate them, so one may still be lower.", "The magnetic order is undecided, since the lowest states are too close to rank with confidence.", "The ground state's Fermi level lies about 0.3 eV above a gap of about 1.2 eV, with 2 electrons between them for every 22 atoms."]}, "run_times": {"this_property": ["Our DFT code, r²SCAN single point with Bader charges (22 atoms, 280 k-points, spin-polarised): 54 s on 16 vCPUs (AMD EPYC)."]}}